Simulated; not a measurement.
{"property": "binding of a point defect to a dislocation", "host": "Cu", "host_structure": "fcc", "dislocation": "1/2⟨110⟩ 60° dislocation", "burgers_vector": "1/2⟨110⟩, 2.52 Å long", "line": "⟨110⟩", "glide_plane": "{111}", "defect": "Hf in place of Cu", "series": ["Substitutes for Cu, and its vacancy, at the 1/2⟨110⟩ 60° dislocation in Cu, by defect", "Hf in place of Cu at the dislocations of Cu, by dislocation", "Substitutional Hf at the 1/2⟨110⟩ 60° dislocation in fcc elements, by host"], "definition": "The defect's energy in the perfect crystal less that at its best place found at the core, each over the same cell without it, so that a positive value means attraction. The defect is defined by the atoms added and removed, and may take any shape.", "cell": "A periodic cell of 630 atoms, 7.6 Å long along the line, has two straight dislocations of opposite sign. Each lies 22 Å from the nearest other, and the cell was strained to cancel its mean normal stresses across the line, which leaves shear stresses of up to 0.9 GPa. Like dislocations repeat every 38 Å on a glide plane, which makes a split or spread core narrower than a lone one. One dislocation takes the defect.", "method": "Plane-wave PAW DFT in our DFT code, at 0 K, with no vibrations or spin–orbit coupling. Every run has a cutoff of 330 eV (the middle of its fade, and below the program's default for many elements), with our DFT code's larger frozen core for Cu, and Gaussian smearing of 0.25 eV. PBEsol relaxed the structures, at its own lattice. The values in r²SCAN and RPBE are single points on those, scaled to each one's own volume. Each supercell's energy follows our DFT code's search for lower electronic states, magnetic ones included. The reference is a perfect supercell of 243 atoms with the same length along the line. Forces are under 0.02 eV/Å, with the atoms over 10 Å across the line from the defect held, on a 1×1×2 k-mesh that is shifted by a quarter step. Half-shifted meshes of 2×3×8 and 3×3×8 in the two cells, run from the same moments with no new search, change PBEsol's binding by -0.06 eV, which is added to each method's value. They also decide between places within 0.08 eV.", "search": "At the core the learned potential PET-MAD made 42 relaxations, from unlike sites and from random leaps. DFT relaxed 4 structures: the lowest of those and some sites picked for their strain or bonding. The perfect crystal was searched likewise, with 1 in DFT.", "known_errors": "This kind of calculation narrowly missed its check against measurements. r²SCAN gave 9 of 13 bindings within a factor of 1.5 (median error 18%), while H in Al, N in Fe, O in Ta and Ag in Al were 36 to 70% too weak. Differences between like cases had 13 of 16 signs right, but a median error of 53%, where 50% was allowed. That covers only the hosts Al, Fe, Ni, Cu, Ag, Ta and W. In a test with embedded-atom potentials, this cell bound a vacancy 15% more strongly in Al and 26% more strongly in Cu than a cell over twice as wide. In 5 DFT repeats, a line at least half as long again changed the binding by 0.015 eV (3%) on average. In 11 random cases, a search twice as wide and from another seed changed none by over 0.03 eV (3%). On nine bindings in Al, Cu, Mo and W, eight of them in smaller cells, r²SCAN in VASP differed by 0.012 eV (2%) on average, and by at most 0.035 eV (9%). On 27 in Al, Nb and Ta it differed by 0.029 eV (4%) on average, and most for Fe, whose moments differed too: by 0.12 eV (14%) in Ta, and by 0.23 eV in Nb, where our DFT code found no binding. In 58 tests of r²SCAN, PBEsol and RPBE on small cells, these settings gave forces within 0.5% of those at 600 eV with the default cores.", "binding_energy_eV": {"PBEsol": 0.5, "r²SCAN": 0.49, "RPBE": 0.38}, "agreement": "All find attraction. They span 0.12 eV, or 26% of their mean size.", "by_place": {"about": "PBEsol's binding at each unlike place that it relaxed, on the relaxations' mesh, plus the finer meshes' change of the best place's binding. So the other rows can be 0.1 eV off.", "columns": ["x from the core's middle (Å)", "y", "the clean site's volume (% over the crystal's)", "nearest atoms", "binding (eV)"], "rows": [[-3.2, 1.2, 5.9, "13 Cu at 2.57–2.93 Å", 0.5], [-5.5, 1.3, 5.1, "13 Cu at 2.57–2.98 Å", 0.46], [15.7, -0.4, -0.2, "12 Cu at 2.57–2.62 Å", 0.0, "between the dislocations"], [-3.3, -0.8, -2.9, "13 Cu at 2.52–3.09 Å", -0.34]]}, "structures_in_PBEsol": {"about": "Of the main states. Atoms are given in Å from the guest, with z along the line, and at the core y normal to {111}. The crystal's nearest neighbours are 2.52 Å apart. A Löwdin charge depends on its basis, and suits only a comparison of the two places.", "clean_core": {"atoms_unlike_the_crystal's_by_common_neighbour_analysis_in_2.52_ang_of_line": {"hcp": 6, "other": 5}}, "at_the_core": {"ang_from_the_core's_middle": 3.5, "side": "away from the extra half-plane (stretched)", "clean_site's_Voronoi_volume_percent_over_the_crystal's": 5.9, "nearest_atoms": "13 Cu at 2.57–2.93 Å", "ang_off_its_site": 0.03, "host_atoms_that_moved_over_0.3_bonds": 0, "Lowdin_charge_e": -0.62, "moment_added_to_the_cell_muB": 0.0, "atoms": ["Hf 0.00 0.00 0.00", "Cu -0.09 -2.24 1.25", "Cu -0.07 -0.03 -2.57", "Cu -0.06 -0.01 2.57", "Cu -0.85 2.15 -1.21", "Cu -0.09 -2.23 -1.35", "Cu 1.57 2.12 0.12", "Cu -0.83 2.12 1.38", "Cu 2.42 0.04 1.29", "Cu 2.43 0.03 -1.26", "Cu -2.44 0.11 -1.27", "Cu -2.44 0.11 1.29", "Cu 1.95 -2.09 -0.06", "Cu -2.13 -2.01 -0.04", "Cu 1.44 2.00 -2.39", "Cu 1.46 2.02 2.63", "Cu 1.96 -2.07 2.46", "Cu -3.09 2.17 0.08"]}, "in_the_perfect_crystal": {"nearest_atoms": "12 Cu at 2.57–2.62 Å", "ang_off_its_site": 0.0, "host_atoms_that_moved_over_0.3_bonds": 0, "Lowdin_charge_e": -0.72, "moment_added_to_the_cell_muB": 0.0, "atoms": ["Hf 0.00 0.00 0.00", "Cu 0.00 0.00 -2.57", "Cu 0.00 0.00 2.57", "Cu -2.26 0.00 1.30", "Cu 2.26 0.00 -1.30", "Cu -2.26 0.00 -1.30", "Cu 2.26 0.00 1.30", "Cu -0.75 2.14 1.30", "Cu 0.75 -2.14 -1.30", "Cu -1.51 -2.13 0.00", "Cu 1.51 2.13 0.00", "Cu -0.75 2.14 -1.30", "Cu 0.75 -2.14 1.30", "Cu 1.45 2.05 2.51", "Cu -1.45 -2.05 -2.51", "Cu 1.45 2.05 -2.52", "Cu -1.45 -2.05 2.52", "Cu -2.91 2.06 0.00", "Cu 2.91 -2.06 0.00"]}}, "run_times": ["PBEsol relaxation of the host alone in the dipole's cell, with a search for lower electronic states, in our DFT code (630 atoms): 127 s on one H100.", "a search of a defect's sites and shapes, with the learned potential PET-MAD, 2 runs (243 to 630 atoms): 160 to 176 s each on 16 vCPUs (AMD EPYC).", "PBEsol relaxation of the defect in the dipole's cell, with a search for lower electronic states, in our DFT code, 4 runs (630 atoms): 122 to 125 s each on one H100.", "PBEsol single point of the host alone in the dipole's cell, on a finer mesh, in our DFT code (630 atoms): 132 s on one H100.", "PBEsol single point of the defect in the dipole's cell, on a finer mesh, in our DFT code, 2 runs (630 atoms): 293 to 296 s each on one H100.", "r²SCAN single point of the defect in the dipole's cell, with a search for lower electronic states, in our DFT code (630 atoms): 195 s on one H100.", "r²SCAN single point of the host alone in the dipole's cell, with a search for lower electronic states, in our DFT code (630 atoms): 168 s on one H200.", "RPBE single point of the defect in the dipole's cell, with a search for lower electronic states, in our DFT code (630 atoms): 119 s on one H100.", "RPBE single point of the host alone in the dipole's cell, with a search for lower electronic states, in our DFT code (630 atoms): 108 s on one H200.", "PBEsol relaxation of the host alone in the perfect supercell, with a search for lower electronic states, in our DFT code (243 atoms): 452 s on 16 vCPUs (AMD EPYC).", "PBEsol relaxation of the defect in the perfect supercell, with a search for lower electronic states, in our DFT code (243 atoms): 2,939 s on 16 vCPUs (Intel Xeon).", "PBEsol single point of the host alone in the perfect supercell, on a finer mesh, in our DFT code (243 atoms): 25 s on one H100.", "PBEsol single point of the defect in the perfect supercell, on a finer mesh, in our DFT code (243 atoms): 25 s on one H100.", "r²SCAN single point of the defect in the perfect supercell, with a search for lower electronic states, in our DFT code (243 atoms): 31 s on one H100.", "r²SCAN single point of the host alone in the perfect supercell, with a search for lower electronic states, in our DFT code (243 atoms): 711 s on 16 vCPUs (AMD EPYC).", "RPBE single point of the defect in the perfect supercell, with a search for lower electronic states, in our DFT code (243 atoms): 21 s on one H100.", "RPBE single point of the host alone in the perfect supercell, with a search for lower electronic states, in our DFT code (243 atoms): 420 s on 16 vCPUs (AMD EPYC)."]}